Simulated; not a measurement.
{"formula": "Fe3Al9Si", "space_group": "P6_3/mmc", "property": "plasma frequency and Fermi velocity", "method": {"name": "r²SCAN", "program": "The DFT code and BoltzTraP2 26.3.1", "known_error": "In our tests on 28 metals, its plasma frequencies missed the measured ones by 13% in the median and were mostly too high, most of all in the magnets Fe and FeSn, at 1.7 and 2.6 times the measured."}, "notes": ["BoltzTraP2 interpolated the bands from 60 irreducible k-points. The sums over the Fermi surface are at 300 K, without spin–orbit coupling. The plasma frequency is Drude's, unscreened. All electrons are taken to have one mean free path λ, which isn't calculated. Correlations that make electrons heavier are left out.", "These are the figures of the magnetic order that is given, and can change much with that order.", "The remaining notes are on the crystal's structure and ground state.", "r²SCAN can give a metal moments that are too large, or that the real one lacks, and can choose the wrong order."], "values": {"plasma_frequency_eV": 2.34, "rms_fermi_velocity_1e5_m_per_s": 2.61, "resistivity_times_mean_free_path_1e-16_ohm_m2": 27.1, "lowest_plasma_frequency_eV": 2.19, "highest_plasma_frequency_eV": 2.41, "resistivity_times_mean_free_path_along_best_axis_1e-16_ohm_m2": 26.9, "resistivity_times_mean_free_path_along_worst_axis_1e-16_ohm_m2": 27.4}, "structure": {"cell": {"a": 7.417, "c": 7.502}, "sites": [["Fe", "6h", 0.1207, 0.2414, 0.25], ["Al", "6h", 0.4579, 0.9158, 0.25], ["Al", "12k", 0.2004, 0.4008, 0.5634], ["Si", "2a", 0, 0, 0]], "relaxed_in": "r²SCAN", "starting_structure": "a guess, made by putting other elements into another crystal's structure, and relaxing or resizing it with learned potentials"}, "ground_state": {"method": "r²SCAN", "program": "dft", "energy_above_hull_meV_per_atom": 0, "magnetic_order": "antiferromagnetic"}, "notes_on_the_results": {"notes": ["The plasma frequency is 2.41 eV in the ab plane and 2.19 along c, with a root mean square of 2.34.", "The resistivity times λ is 26.9 × 10⁻¹⁶ Ω m² in the ab plane and 27.4 along c, with a harmonic mean of 27.1."]}, "run_times": {"this_property": ["r²SCAN single point with band energies, 3 runs (26 atoms, 7×7×7 k-mesh, spin-polarised): from 44 s (bands at 32 k-points) to 1.9 min (bands at 320 k-points) on 16 vCPUs (AMD EPYC), summing to 3.3 min.", "BoltzTraP2, band interpolation and Boltzmann transport, 2 runs (26 atoms, 18 bands): 4 s (32 irreducible k-points) and 5 s (60 irreducible k-points) on 4 vCPUs (Intel Xeon).", "Together these used 54 vCPU-minutes."]}}